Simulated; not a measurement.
{"series": "Adsorption of the methylchlorosilanes on α-cristobalite SiO₂(101) with 4.9 F per nm², beyond DFT", "what_changes": "the number of Cl", "about": "These values are gathered from the members' own records, and the series may have further members that aren't given here. A pair of members is compared in the methods that have both. The methods disagree on it if two put it in opposite orders, each by more than any stated margin, and it's otherwise too close to tell if one is within that margin. Signs are counted likewise. A percentage is null where the mean size is within the margin. Agreement between methods doesn't show that they're right.", "quantities": [{"quantity": "adsorption energy, in eV", "methods_and_checks": ["Plane-wave PAW DFT, with one adsorbate in a periodic slab's cell. A learned potential proposed the poses, r²SCAN+rVV10 relaxed the best, and the other functionals took its lowest structure, which they relaxed again on metals and left as it was elsewhere, so another form may be lower in them. Each value is for the lowest structure found in which the adsorbate stays whole, counted from the clean slab and the free adsorbate, and is negative for binding. A member that reacted in every start, or in effect in its lowest structure, is missing. Reactions weren't searched for and no barrier was calculated, so a member with no remark on a lower product may be only metastable too. Members can also differ in their cell, as each one's coverage shows, and unlike surfaces in their slab's thickness and in how fully they're ended. The methods beyond DFT are single points on r²SCAN+rVV10's structures. The RPA takes the whole slab and PBEsol's orbitals, and rSE adds renormalised single excitations. A CCSD(T)-corrected value is RPA+rSE's on the slab, or failing that r²SCAN+rVV10's, plus CCSD(T)'s difference from it on a capped cluster."], "members": [{"member": "SiMe3Cl", "note": "0.6 per nm²; no bond to the surface; in r²SCAN+rVV10 its class is unchecked against measurements; in CCSD(T) its class is unchecked against measurements", "CCSD(T)-corrected": -0.37, "RPA+rSE": -0.4, "RPA": -0.31, "r²SCAN+rVV10": -0.45, "rev-vdW-DF2": -0.37, "RPBE-D3": -0.39, "HSE06-D3": -0.48, "ωB97M-V": -0.47}, {"member": "SiCl4", "note": "0.6 per nm²; no bond to the surface; in r²SCAN+rVV10 its class is unchecked against measurements; in CCSD(T) its class is unchecked against measurements", "CCSD(T)-corrected": -0.31, "RPA+rSE": -0.33, "RPA": -0.26, "r²SCAN+rVV10": -0.37, "rev-vdW-DF2": -0.3, "RPBE-D3": -0.33, "HSE06-D3": -0.43, "ωB97M-V": -0.39}], "agreement": {"margin": 0.05, "all methods": {"on_each_member's_sign": {"agree": 2, "disagree": 0}, "on_each_pair's_order": {"agree": 0, "disagree": 0, "too_close_to_tell": 1}}, "RPA+rSE against CCSD(T)-corrected": {"on_each_member's_sign": {"agree": 2, "disagree": 0}, "on_each_pair's_order": {"agree": 1, "disagree": 0}, "mean_difference": -0.025, "mean_absolute_difference_as_percent_of_the_mean_size": 7.4, "mean_absolute_difference_in_changes_between_members_as_percent_of_their_mean_size": 16.7}, "RPA against CCSD(T)-corrected": {"on_each_member's_sign": {"agree": 2, "disagree": 0}, "on_each_pair's_order": {"agree": 0, "disagree": 0, "too_close_to_tell": 1}, "mean_difference": 0.055, "mean_absolute_difference_as_percent_of_the_mean_size": 16.2, "mean_absolute_difference_in_changes_between_members_as_percent_of_their_mean_size": 16.7}, "r²SCAN+rVV10 against CCSD(T)-corrected": {"on_each_member's_sign": {"agree": 2, "disagree": 0}, "on_each_pair's_order": {"agree": 1, "disagree": 0}, "mean_difference": -0.07, "mean_absolute_difference_as_percent_of_the_mean_size": 20.6, "mean_absolute_difference_in_changes_between_members_as_percent_of_their_mean_size": 33.3}, "rev-vdW-DF2 against CCSD(T)-corrected": {"on_each_member's_sign": {"agree": 2, "disagree": 0}, "on_each_pair's_order": {"agree": 1, "disagree": 0}, "mean_difference": 0.005, "mean_absolute_difference_as_percent_of_the_mean_size": 1.5, "mean_absolute_difference_in_changes_between_members_as_percent_of_their_mean_size": 16.7}, "RPBE-D3 against CCSD(T)-corrected": {"on_each_member's_sign": {"agree": 2, "disagree": 0}, "on_each_pair's_order": {"agree": 1, "disagree": 0}, "mean_difference": -0.02, "mean_absolute_difference_as_percent_of_the_mean_size": 5.9, "mean_absolute_difference_in_changes_between_members_as_percent_of_their_mean_size": 0.0}, "HSE06-D3 against CCSD(T)-corrected": {"on_each_member's_sign": {"agree": 2, "disagree": 0}, "on_each_pair's_order": {"agree": 0, "disagree": 0, "too_close_to_tell": 1}, "mean_difference": -0.115, "mean_absolute_difference_as_percent_of_the_mean_size": 33.8, "mean_absolute_difference_in_changes_between_members_as_percent_of_their_mean_size": 16.7}, "ωB97M-V against CCSD(T)-corrected": {"on_each_member's_sign": {"agree": 2, "disagree": 0}, "on_each_pair's_order": {"agree": 1, "disagree": 0}, "mean_difference": -0.09, "mean_absolute_difference_as_percent_of_the_mean_size": 26.5, "mean_absolute_difference_in_changes_between_members_as_percent_of_their_mean_size": 33.3}}}]}